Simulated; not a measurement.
{"formula": "Ti10MnSb5", "space_group": "I422", "property": "magnetic ground state among collinear orders", "method": {"name": "r²SCAN", "program": "dft", "known_error": "On metals of V to Ni other than oxides and halides in our tests, it told rightly whether a magnet has a net moment or is an antiferromagnet in 82 of 96, made strong magnets' net moments 14% too large on average, and gave moments to 13 of 22 that have no magnetic order. Its competing phases and elements may have used any of our builds. Put on one zero, their energies agreed within 0.13 meV per atom in nine of ten, but about one magnetic run in fifty ended in another state."}, "notes": ["The moments are spins alone, and a site's is that within a sphere whose radius is about 0.4 of its atom's shortest bond.", "A label such as Ti1 counts that element's sites, in the structure's order.", "The values with spin–orbit coupling rest on a further run, with no atom moved and the spins started along c. All the others leave it out.", "Plain r²SCAN's moments in the antiferromagnetic metals that we tested were about right where the measured ones are large, but 1 to 2 μB too high where those are about 2 μB or less. Plain r²SCAN also gives moments, small or large, to many metals that have no magnetic order."], "caution": "Some of these results are doubtful; see the notes after them.", "values": {"magnetic_order": "antiferromagnetic", "kind_of_order_is_decided_in_this_method": true, "net_moment_μB_per_formula_unit": 0.0, "site_moments_μB": {"Ti1": [0.07, -0.07], "Ti2": [0.29, -0.29], "Mn": [3.26, -3.26]}, "with_spin_orbit": {"sizes_of_spin_moments_μB": {"Ti": {"from": 0.06, "to": 0.28}, "Mn": 3.25}}, "without_it_on_the_same_k_points": {"sizes_of_spin_moments_μB": {"Ti": {"from": 0.06, "to": 0.28}, "Mn": 3.25}}, "list_of_orders": [{"order": "the ground state's order (spins opposed in none of the Mn–Mn pairs at 5.25 Å and all at 7.87 Å)", "energy_meV_per_magnetic_atom": -49}, {"order": "spins opposed in none of the Mn–Mn pairs at 5.25 Å and half at 7.87 Å", "energy_meV_per_magnetic_atom": -12.7}, {"order": "parallel spins", "energy_meV_per_magnetic_atom": 0}, {"order": "spins opposed in all of the Mn–Mn pairs at 5.25 Å and half at 7.87 Å", "energy_meV_per_magnetic_atom": 77}]}, "structure": {"cell": {"a": 10.487, "c": 5.268}, "sites": [["Ti", "4c", 0, 0.5, 0], ["Ti", "16k", 0.076, 0.2211, 0.7606], ["Mn", "2a", 0, 0, 0], ["Sb", "2b", 0, 0, 0.5], ["Sb", "8j", 0.3367, 0.8367, 0.25]], "relaxed_in": "r²SCAN", "starting_structure": "a guess, made by putting other elements into another crystal's structure, and relaxing or resizing it with learned potentials"}, "ground_state": {"method": "r²SCAN", "program": "dft", "energy_above_hull_meV_per_atom": 0}, "notes_on_the_results": {"notes": ["By their coarse meshes of k-points, the list's energies can be several meV off.", "Spins are parallel out to 5.27 Å, and opposed in all of the Mn–Mn pairs at 7.87 Å and in none at 10.49 Å. The spins form alternating (100) layers, 5.2 Å apart.", "This is the lowest state found from four collinear starts. The list's distances and energies, per Mn, are from rougher runs with fewer k-points, on the structure relaxed from parallel spins. With the two compared states relaxed and with the full k-points, this state lies 53 meV per Mn below parallel spins."]}}